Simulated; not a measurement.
{"series": "Core-level shifts of Sc in monoclinic ZrO₂", "what_changes": "its site, its partner and the charge", "about": "These values are gathered from the members' own records, and the series may have further members that aren't given here. A pair of members is compared in the methods that have both. The methods disagree on it if two put it in opposite orders, each by more than any stated margin, and it's otherwise too close to tell if one is within that margin. Signs are counted likewise. A percentage is null where the mean size is within the margin. Agreement between methods doesn't show that they're right.", "quantities": [{"quantity": "its Sc 2p shift, against the line of Sc_Zr(-1) in the same crystal, in eV", "methods_and_checks": ["Each is a ΔSCF shift in VASP, with a whole core hole, on r²SCAN's structure in a cell of 144 sites, and is positive for a higher binding energy. A small v is a vacancy. This method missed its lab check: r²SCAN's shifts of hosts' atoms were a mean 56% off those measured for the same bonds at surfaces, at interfaces and in films, mostly too large at charged defects and too small at neutral ones, and its shifts of guests were 89% off. That of Si–H in silicon had the wrong sign, and no metal's line was checked."], "members": [{"member": "Cl_O–Sc_Zr(+2)", "note": "The Sc has 6 O at 2.00 to 2.34 Å and 1 Cl at 2.45 Å. The empty site of O is of kind 2 of 2, which has 3 Zr at 2.05 to 2.16 Å in the perfect crystal.", "r²SCAN": 0.55, "HSE06": 0.61, "PBEsol": 0.52}, {"member": "Cl_O–Sc_Zr(0)", "note": "The Sc has 6 O at 2.03 to 2.56 Å and 1 Cl at 2.39 Å. The site of O that holds Cl is of kind 2 of 2, which has 3 Zr at 2.05 to 2.16 Å in the perfect crystal.", "r²SCAN": 0.11, "HSE06": 0.13, "PBEsol": 0.1}, {"member": "F_O–Sc_Zr(0)", "note": "The Sc has 6 O at 2.06 to 2.32 Å and 1 F at 2.18 Å. The site of O that holds F is of kind 2 of 2, which has 3 Zr at 2.05 to 2.16 Å in the perfect crystal.", "r²SCAN": 0.46, "HSE06": 0.49, "PBEsol": 0.44}, {"member": "Ge_Zr–Sc_Zr(-1)", "note": "The Sc has 7 O at 2.03 to 2.67 Å.", "r²SCAN": 0.0, "HSE06": 0.01, "PBEsol": 0.0}, {"member": "Hf_Zr–Sc_Zr(-1)", "note": "The Sc has 7 O at 2.07 to 2.33 Å.", "r²SCAN": 0.01, "HSE06": 0.01, "PBEsol": -0.01}, {"member": "Mg_Zr–Sc_Zr(-1)", "note": "The Sc has 6 O at 2.08 to 2.26 Å.", "r²SCAN": 0.01, "HSE06": 0.03, "PBEsol": 0.02}, {"member": "Nb_Zr–Sc_Zr(0)", "note": "The Sc has 7 O at 2.06 to 2.28 Å.", "r²SCAN": 0.29, "HSE06": 0.31, "PBEsol": 0.28}, {"member": "Sc_Zr–H_i(0)", "note": "The Sc has 7 O at 2.10 to 2.21 Å and 1 H at 2.24 Å.", "r²SCAN": 0.27, "HSE06": 0.29, "PBEsol": 0.26}, {"member": "Sc_Zr–Sc_Zr(0), its first Sc", "note": "The Sc has 7 O at 2.08 to 2.31 Å.", "r²SCAN": 0.3, "HSE06": 0.33, "PBEsol": 0.28}, {"member": "Sc_Zr–Sc_Zr(0), its second Sc", "note": "The Sc has 7 O at 2.08 to 2.25 Å.", "r²SCAN": 0.18, "HSE06": 0.24, "PBEsol": 0.15}, {"member": "Sc_Zr–Si_Zr(-1)", "note": "The Sc has 7 O at 2.06 to 2.33 Å.", "r²SCAN": -0.01, "HSE06": 0.0, "PBEsol": -0.02}, {"member": "Sc_Zr–Ta_Zr(0)", "note": "The Sc has 7 O at 2.06 to 2.39 Å.", "r²SCAN": 0.25, "HSE06": 0.26, "PBEsol": 0.24}, {"member": "Sc_Zr–Ti_Zr(-1)", "note": "The Sc has 7 O at 2.06 to 2.31 Å.", "r²SCAN": 0.13, "HSE06": 0.15, "PBEsol": 0.12}, {"member": "Sc_Zr–v_O(+1)", "note": "The Sc has 6 O at 2.06 to 2.25 Å. The empty site of O is of kind 2 of 2, which has 3 Zr at 2.05 to 2.16 Å in the perfect crystal.", "r²SCAN": 0.4, "HSE06": 0.42, "PBEsol": 0.4}, {"member": "Sc_Zr–v_O(-1)", "note": "The Sc has 6 O at 2.05 to 2.30 Å. The empty site of O is of kind 1 of 2, which has 4 Zr at 2.15 to 2.27 Å in the perfect crystal.", "r²SCAN": -0.78, "HSE06": -0.87, "PBEsol": -0.7}], "agreement": {"margin": 0.1, "all methods": {"on_each_member's_sign": {"agree": 10, "disagree": 0, "too_close_to_tell": 5}, "on_each_pair's_order": {"agree": 79, "disagree": 0, "too_close_to_tell": 26}}, "HSE06 against r²SCAN": {"on_each_member's_sign": {"agree": 11, "disagree": 0, "too_close_to_tell": 4}, "on_each_pair's_order": {"agree": 81, "disagree": 0, "too_close_to_tell": 24}, "mean_difference": 0.016, "mean_absolute_difference_as_percent_of_the_mean_size": 11.2, "mean_absolute_difference_in_changes_between_members_as_percent_of_their_mean_size": 9.8}, "PBEsol against r²SCAN": {"on_each_member's_sign": {"agree": 10, "disagree": 0, "too_close_to_tell": 5}, "on_each_pair's_order": {"agree": 81, "disagree": 0, "too_close_to_tell": 24}, "mean_difference": -0.006, "mean_absolute_difference_as_percent_of_the_mean_size": 7.2, "mean_absolute_difference_in_changes_between_members_as_percent_of_their_mean_size": 7.4}}}]}